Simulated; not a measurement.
{"material": "F-43m SiC(110) on Pnma LaGaO₃(001)", "family": "junctions of semiconductors and insulators", "design": {"substrate": "LaGaO3", "film": "SiC", "fit": 1}, "method": "One abrupt interface between two stoichiometric slabs in vacuum, at 0 K, with the film strained to the substrate. Indices are on the axes of each space group's standard setting. Each crystal was relaxed beforehand in r²SCAN+rVV10 in VASP. The learned potential PET-MAD ranked its faces and endings, and with D3 chose the arrangement, and but for magnetic metals and some other magnets set the film's thinning and inner displacements and each slab's far face, which DFT holds as they are. r²SCAN+rVV10 in our DFT code (PAW, 480 eV, dipole correction) relaxed up to 6 Å on each side of the interface, and the same atoms of each slab alone, for up to three pairs of endings. The values are those of the pair with the highest work of separation less the cost of its two cuts, which is the potential's less what the bare slabs gain in DFT. Band edges are those of the unstrained bulk crystals in HSE06, plus any spin–orbit shift from r²SCAN in VASP, lined up by the atoms' potentials in each slab's middle, and followed to the interface along any field there.", "check_against_measurements": {"summary": "The valence offsets were compared with published measurements on 103 pairs, whatever face was measured, and the conduction offsets on 40, many of them derived from measured gaps. They were 0.91 and 0.93 eV off (root mean square). Half of the valence offsets were within 0.38 eV, but 19 missed by over 1 eV, and the worst by 3.9 eV. Sorted afterwards, those with a face that is said to be made neutral by a partly filled plane, or with a warning of a field, did no better than predicting no change, and those with a gap of over 6 eV were about 1.2 eV off. The work and the dipole are unchecked. About a fifth of the library was added after this comparison: most of its magnets, ordered alloys and semimetals, every crystal of over 24 atoms, and those with Pr, Nd or a noble gas.", "properties": {"valence offset": {"bar": "missed, with a mean error in a change of 0.92 eV, against a bar of 0.35 and 1.76 for predicting no change", "least_change_taken_as_resolved": "0.95 eV"}, "conduction offset": {"bar": "missed, with a mean error in a change of 0.70 eV, against a bar of 0.35 and 1.42 for predicting no change", "least_change_taken_as_resolved": "0.95 eV"}}}, "known_limit": "Our DFT code often warns that a k-mesh, which is shifted off Γ, lacks the crystal's symmetry. For 107 bulk crystals with that warning, the HSE06 gaps were within 0.1 eV of VASP's. Its effect on the slabs is untested.", "warnings": ["Nothing tests how far the two crystals would react in time, or whether this interface could be grown. Other faces, endings or oxygen contents can give very different values."], "caution": "Some of these results are doubtful; see the notes after them.", "substrate": {"formula": "LaGaO3", "space_group": "Pnma", "lattice_lengths_A": [5.491, 7.771, 5.51], "face": "(001)", "cells_in_the_ending": 1, "outer_planes_before_relaxing": "O₂, O at 0.9 Å, La₂Ga₂ at 1.2 Å, O at 1.6 Å (the cut goes through a plane of O₄, and leaves it partly filled, with O₂)", "on_the_relaxed_bare_face": "each element's outermost atom lies at a depth of 0.0 Å for O, 0.9 Å for La and 1.0 Å for Ga", "hse06_gap_eV": 5.5, "r2scan_rvv10_gap_without_spin_orbit_coupling_eV": 4.46, "spin_orbit_coupling_included": true, "bare_ionisation_energy_eV": 7.68, "bare_electron_affinity_eV": 2.17}, "film": {"formula": "SiC", "space_group": "F-43m", "lattice_lengths_A": [4.35, 4.35, 4.35], "face": "(110)", "cells_in_the_ending": 1, "outer_planes_before_relaxing": "SiC, SiC at 1.5 Å", "on_the_relaxed_bare_face": "each element's outermost atom lies at a depth of 0.0 Å for C and 0.2 Å for Si", "note": "The lattice lengths are the unstrained crystal's, and the bare levels the strained film's.", "hse06_gap_eV": 2.22, "r2scan_rvv10_gap_without_spin_orbit_coupling_eV": 1.68, "spin_orbit_coupling_included": false, "bare_ionisation_energy_eV": 6.94, "bare_electron_affinity_eV": 4.72}, "fit": "3 cells of SiC(110) on 1 of LaGaO₃(001), with [1-1-2] along [100], in 42.7 Å² and 142 atoms; the film is strained by +3.1% and +3.0% in the plane and −0.8% along its normal", "values": {"valence_offset_eV": 2.19, "conduction_offset_eV": -1.09, "work_of_separation_J_per_m2": 3.55, "shortest_distance_across_A": 1.68, "interface_dipole_eV": 1.45, "alignment": "straddling (type I), with the lower conduction edge in SiC and the higher valence edge in SiC"}, "standard_errors": {"valence_offset_eV": 0.03, "conduction_offset_eV": 0.03}, "definitions": {"valence_offset_eV": "The film's valence edge less the substrate's.", "conduction_offset_eV": "The film's conduction edge less the substrate's.", "work_of_separation_J_per_m2": "The energy to part the interface into two relaxed slabs, with the film still strained.", "shortest_distance_across_A": "The shortest distance between an atom of the substrate and one of the film.", "interface_dipole_eV": "How far joining raises the film's levels against the substrate's, from where a common vacuum level puts them.", "standard_errors": "Rough allowances for tied endings, a field in a slab, charge in r²SCAN's bands or a semimetal's gap on the k-mesh. They aren't statistical, and leave out the method's own error."}, "search": ["the learned potential PET-MAD, with D3's dispersion, relaxed 48 placings of 2 pairs of endings, and has a work of separation of 3.58 J/m² for this one", "LaGaO₃ ends, before relaxing and in one cell of its face, in O₂, O at 0.9 Å, La₂Ga₂ at 1.2 Å, O at 1.6 Å (the cut goes through a plane of O₄, and leaves it partly filled, with O₂)", "SiC ends, before relaxing and in one cell of its face, in SiC, SiC at 1.5 Å"], "other_endings": ["in the same DFT with LaGaO₃ ending in O₂, O at 1.1 Å, La₂Ga₂ at 1.5 Å, O at 1.9 Å (the cut goes through a plane of O₄, and leaves it partly filled, with O₂), which ranks 0.00 J/m² behind: valence offset +2.13 eV, conduction offset −1.15 eV, dipole +1.45 eV and work of separation 3.55 J/m², with a bare ionisation energy of 7.63 eV for LaGaO₃ and Si–O nearest across (its joined cell's furthest atom, of O, moved 0.87 Å; less sure, for states deep in a bare slab's gap)", "another pair of endings ties with the first, in this ranking or in the potential's alone, so its values could have come first"], "bonding": "shortest distance across 1.68 Å (Si–O, the film's atom first); contacts within 1.17 times their covalent radii and 0.7 Å of both atoms' shortest: Si–O 7.0 per nm² at 1.68–1.73 Å, C–Ga 4.7 per nm² at 2.11–2.24 Å, C–La 2.3 per nm² at 2.53 Å", "structure": {"cell_A": [[5.491, 0.0, 0.0], [0.0, 7.771, 0.0], [0.0, 0.0, 50.4]], "symbols": "O O O La Ga Ga La O O O O O O La Ga Ga La O O O O O O La Ga Ga La O O O O O O La Ga Ga La O O O O O O La Ga Ga La O O O O O O La Ga Ga La O O O O O O La Ga Ga La O O O Si C Si C Si C Si C Si C Si C Si C Si C Si C Si C Si C Si C Si C Si C Si C Si C Si C Si C Si C Si C Si C Si C Si C Si C Si C Si C Si C Si C Si C Si C Si C Si C Si C Si C Si C Si C", "substrate_atoms": 70, "positions_from_the_learned_potential_A": [[4.54, 3.84, 6.93], [4.55, 0.04, 6.93], [2.49, 5.83, 7.54], [0.05, 1.95, 7.85], [2.94, 7.71, 7.94], [2.94, 3.96, 7.94], [5.48, 5.83, 7.86], [2.63, 1.94, 8.0], [1.28, 4.03, 9.09], [1.28, 7.63, 9.09], [3.95, 4.17, 9.54], [3.95, 7.48, 9.54], [5.37, 1.94, 10.27], [2.6, 5.83, 10.64], [0.01, 0.01, 10.65], [0.01, 3.87, 10.65], [2.82, 1.94, 10.62], [0.13, 5.83, 11.0], [1.51, 3.58, 11.89], [1.51, 0.3, 11.89], [4.26, 3.6, 12.18], [4.26, 0.29, 12.18], [2.8, 5.83, 13.03], [0.12, 1.94, 13.39], [2.75, 0.0, 13.41], [2.75, 3.89, 13.41], [5.37, 5.83, 13.44], [2.7, 1.94, 13.8], [1.23, 4.17, 14.65], [1.23, 7.48, 14.65], [3.97, 4.17, 14.94], [3.97, 7.48, 14.94], [5.44, 1.94, 15.79], [2.62, 5.83, 16.14], [0.0, 0.0, 16.17], [0.0, 3.89, 16.17], [2.87, 1.94, 16.2], [0.05, 5.83, 16.55], [1.52, 3.6, 17.4], [1.52, 0.29, 17.4], [4.26, 3.6, 17.69], [4.26, 0.29, 17.69], [2.8, 5.83, 18.54], [0.12, 1.94, 18.9], [2.75, 0.0, 18.92], [2.75, 3.89, 18.92], [5.37, 5.83, 18.95], [2.7, 1.94, 19.31], [1.31, 4.13, 20.28], [1.21, 7.5, 20.11], [4.02, 4.18, 20.37], [3.94, 7.57, 20.52], [5.44, 1.96, 21.35], [2.68, 5.84, 21.64], [0.03, 0.04, 21.63], [5.42, 3.86, 21.66], [2.77, 1.89, 21.74], [5.46, 5.82, 21.9], [1.37, 3.7, 23.25], [1.47, 0.23, 22.82], [4.05, 3.51, 23.07], [4.24, 0.27, 23.48], [2.87, 5.85, 24.03], [0.09, 1.99, 24.41], [3.13, 7.54, 25.01], [2.88, 4.03, 24.58], [0.22, 5.87, 24.19], [2.88, 1.95, 25.3], [4.7, 4.22, 25.5], [1.29, 7.46, 25.47], [4.89, 2.52, 43.26], [3.32, 1.69, 43.47], [2.33, 2.39, 42.06], [0.54, 1.72, 42.04], [5.07, 2.39, 40.47], [3.25, 1.74, 40.49], [2.33, 2.39, 38.96], [0.51, 1.74, 38.96], [5.07, 2.39, 37.44], [3.25, 1.74, 37.44], [2.33, 2.39, 35.91], [0.51, 1.74, 35.91], [5.07, 2.39, 34.38], [3.25, 1.74, 34.38], [2.33, 2.39, 32.86], [0.51, 1.74, 32.86], [5.07, 2.39, 31.35], [3.25, 1.74, 31.33], [2.32, 2.39, 29.81], [0.5, 1.74, 29.84], [5.07, 2.41, 28.31], [3.27, 1.72, 28.28], [2.26, 2.4, 26.84], [0.53, 1.77, 26.92], [1.23, 5.11, 43.26], [5.15, 4.28, 43.47], [4.16, 4.98, 42.06], [2.37, 4.31, 42.04], [1.41, 4.98, 40.47], [5.08, 4.33, 40.49], [4.16, 4.98, 38.96], [2.34, 4.33, 38.96], [1.41, 4.98, 37.44], [5.08, 4.33, 37.44], [4.16, 4.98, 35.91], [2.34, 4.33, 35.91], [1.41, 4.98, 34.38], [5.08, 4.33, 34.38], [4.16, 4.98, 32.86], [2.34, 4.33, 32.86], [1.41, 4.98, 31.32], [5.08, 4.33, 31.34], [4.15, 4.99, 29.82], [2.33, 4.33, 29.77], [1.39, 4.98, 28.21], [5.08, 4.34, 28.32], [4.08, 4.95, 26.87], [2.35, 4.28, 26.72], [3.06, 7.7, 43.26], [1.49, 6.87, 43.47], [0.5, 7.57, 42.06], [4.2, 6.9, 42.04], [3.24, 7.57, 40.47], [1.42, 6.92, 40.49], [0.5, 7.57, 38.96], [4.17, 6.92, 38.96], [3.24, 7.57, 37.44], [1.42, 6.92, 37.44], [0.5, 7.57, 35.91], [4.17, 6.92, 35.91], [3.24, 7.57, 34.38], [1.42, 6.92, 34.38], [0.5, 7.57, 32.86], [4.17, 6.92, 32.86], [3.25, 7.58, 31.33], [1.43, 6.91, 31.34], [0.51, 7.58, 29.83], [4.17, 6.92, 29.79], [3.26, 7.57, 28.25], [1.44, 6.91, 28.29], [0.48, 7.72, 26.92], [4.21, 6.91, 26.69]], "relaxed_positions_A": [[4.54, 3.84, 6.93], [4.55, 0.04, 6.93], [2.49, 5.83, 7.54], [0.05, 1.95, 7.85], [2.94, 7.71, 7.94], [2.94, 3.96, 7.94], [5.48, 5.83, 7.86], [2.63, 1.94, 8.0], [1.28, 4.03, 9.09], [1.28, 7.63, 9.09], [3.95, 4.17, 9.54], [3.95, 7.48, 9.54], [5.37, 1.94, 10.27], [2.6, 5.83, 10.64], [0.01, 0.01, 10.65], [0.01, 3.87, 10.65], [2.82, 1.94, 10.62], [0.13, 5.83, 11.0], [1.51, 3.58, 11.89], [1.51, 0.3, 11.89], [4.26, 3.6, 12.18], [4.26, 0.29, 12.18], [2.8, 5.83, 13.03], [0.12, 1.94, 13.39], [2.75, 0.0, 13.41], [2.75, 3.89, 13.41], [5.37, 5.83, 13.44], [2.7, 1.94, 13.8], [1.23, 4.17, 14.65], [1.23, 7.48, 14.65], [3.97, 4.17, 14.94], [3.97, 7.48, 14.94], [5.44, 1.94, 15.79], [2.62, 5.83, 16.14], [0.0, 0.0, 16.17], [0.0, 3.89, 16.17], [2.87, 1.94, 16.2], [0.05, 5.83, 16.55], [1.52, 3.6, 17.4], [1.52, 0.29, 17.4], [4.26, 3.6, 17.69], [4.26, 0.29, 17.69], [2.8, 5.83, 18.54], [0.12, 1.94, 18.9], [2.75, 0.0, 18.92], [2.75, 3.89, 18.92], [5.37, 5.83, 18.95], [2.7, 1.94, 19.31], [1.29, 4.14, 20.25], [1.2, 7.5, 20.09], [4.03, 4.19, 20.35], [3.94, 7.56, 20.5], [5.45, 1.95, 21.32], [2.69, 5.83, 21.64], [0.02, 0.03, 21.65], [5.43, 3.86, 21.66], [2.77, 1.89, 21.74], [5.47, 5.82, 21.9], [1.36, 3.69, 23.2], [1.49, 0.23, 22.8], [4.04, 3.51, 23.04], [4.26, 0.27, 23.43], [2.88, 5.84, 24.01], [0.1, 1.99, 24.42], [3.13, 7.53, 24.98], [2.9, 4.01, 24.57], [0.23, 5.86, 24.2], [2.87, 1.97, 25.27], [4.7, 4.22, 25.49], [1.28, 7.47, 25.46], [4.89, 2.53, 43.27], [3.32, 1.7, 43.48], [2.33, 2.4, 42.07], [0.53, 1.72, 42.05], [5.07, 2.4, 40.48], [3.25, 1.75, 40.5], [2.33, 2.4, 38.97], [0.51, 1.74, 38.97], [5.07, 2.4, 37.45], [3.25, 1.75, 37.45], [2.32, 2.4, 35.92], [0.5, 1.75, 35.92], [5.07, 2.4, 34.39], [3.25, 1.75, 34.39], [2.32, 2.4, 32.87], [0.5, 1.75, 32.87], [5.07, 2.4, 31.35], [3.25, 1.75, 31.34], [2.32, 2.4, 29.81], [0.5, 1.75, 29.84], [5.07, 2.42, 28.3], [3.27, 1.73, 28.27], [2.26, 2.41, 26.83], [0.53, 1.77, 26.91], [1.23, 5.12, 43.27], [5.15, 4.29, 43.48], [4.16, 4.99, 42.07], [2.36, 4.31, 42.05], [1.41, 4.99, 40.48], [5.08, 4.34, 40.5], [4.16, 4.99, 38.97], [2.34, 4.33, 38.97], [1.41, 4.99, 37.45], [5.08, 4.34, 37.45], [4.16, 4.99, 35.92], [2.33, 4.34, 35.92], [1.41, 4.99, 34.39], [5.08, 4.34, 34.39], [4.16, 4.99, 32.87], [2.33, 4.34, 32.87], [1.41, 4.99, 31.33], [5.07, 4.34, 31.34], [4.15, 5.0, 29.83], [2.33, 4.34, 29.78], [1.39, 4.99, 28.22], [5.07, 4.35, 28.32], [4.08, 4.95, 26.87], [2.34, 4.29, 26.72], [3.06, 7.71, 43.27], [1.49, 6.88, 43.48], [0.5, 7.58, 42.07], [4.2, 6.9, 42.05], [3.24, 7.58, 40.48], [1.42, 6.93, 40.5], [0.5, 7.58, 38.97], [4.17, 6.92, 38.97], [3.24, 7.58, 37.45], [1.42, 6.93, 37.45], [0.49, 7.58, 35.92], [4.17, 6.93, 35.92], [3.24, 7.58, 34.39], [1.42, 6.93, 34.39], [0.49, 7.58, 32.87], [4.17, 6.93, 32.87], [3.24, 7.59, 31.33], [1.43, 6.92, 31.34], [0.51, 7.59, 29.83], [4.17, 6.93, 29.79], [3.25, 7.58, 28.25], [1.44, 6.91, 28.29], [0.48, 7.72, 26.91], [4.22, 6.91, 26.67]], "largest_force_eV_per_A": 0.051}, "notes_on_the_results": {"warnings": ["LaGaO₃'s bare levels, and so the dipole, are those of its partly filled plane, and may be far from a real surface's. So may the line-up, where the crystals hardly bond.", "Alone, the slab of SiC has states deep in its gap, as a face that isn't fully reconstructed does. Its bare levels, the dipole and the work may therefore be far from a real surface's, and so may the line-up where the crystals hardly bond.", "The joined cell has rearranged, moving an atom of O in LaGaO₃ by 2.0 Å, and another search could end elsewhere.", "Alone, the slab of LaGaO₃ has rearranged, moving an atom of O by 2.1 Å, much as in the joined cell. Its bare levels are that slab's, and the work is measured against it."]}, "run_times": ["structure search with the learned potential PET-MAD and D3 (142 atoms): 627 s on 16 vCPUs (AMD EPYC).", "r²SCAN+rVV10 potentials and edges of a bulk crystal in our DFT code, 2 runs (2 to 20 atoms): 6 s each on 16 vCPUs (AMD EPYC, Intel Xeon).", "HSE06 band edges of a bulk crystal in our DFT code (20 atoms): 12 s on 60 vCPUs (AMD EPYC).", "HSE06 band edges of a bulk crystal in our DFT code (2 atoms): 8 s on 16 vCPUs (Intel Xeon).", "r²SCAN+rVV10 relaxation of a slab in our DFT code, 5 runs (70 to 142 atoms): 44 to 316 s each on 16 vCPUs (AMD EPYC).", "r²SCAN+rVV10 single point of a slab in our DFT code, 5 runs (70 to 142 atoms): 16 to 128 s each on 16 vCPUs (AMD EPYC)."]}